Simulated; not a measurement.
{"material": "amorphous Sb₁₅S₆₄.₆Te₂₀.₄", "family": "chalcogenide glasses", "design": {"Ge": 0, "As": 0, "Sb": 15, "Si": 0, "Ga": 0, "chalcogens": {"S": 76, "Te": 24}}, "nominal_atomic_percent": {"Sb": 15, "S": 64.6, "Te": 20.4}, "method": "One small cell of this glass. Two learned potentials were used, both NEPs fitted to r²SCAN-D3. The second is the first, fitted further with 1,739 structures of Sb with S, Se or Te. The second quenched this cell from the melt, at the density of its own larger glasses. The first's quench, which is also among the runs, only gave the glass's own record its density. r²SCAN-D3 in the DFT code relaxed the atoms without spin, with the volume held, and HSE06 was run on the result. A gap lies between a cell's highest filled and lowest empty levels at Γ. The gap without tail states leaves about four orbitals per hundred atoms out of each band. The formation energy is from the elements' crystals, with no correction. The quench is many orders of magnitude faster than any real melt's, and the glass has no hydrogen or pores, so a deposited film may be denser or lighter. This composition may crystallise or unmix when it is really melted. The potentials' structures are approximate, which can leave the gaps a little too narrow, and the second's haven't been compared with measurements. No glass with Sb and without Ge was compared with measurements.", "check_against_measurements": "None of these values has been checked against measurements.", "atoms_in_the_cell": {"S": 51, "Sb": 12, "Te": 16}, "shows_crystalline_order": false, "formation_energy_ev_per_atom": -0.001, "r2scan_gap_ev": null, "r2scan_gap_without_tail_states_ev": 1.424, "hse06_gap_ev": null, "hse06_gap_without_tail_states_ev": 1.87, "relaxation": {"converged": true, "largest_force_left_ev_per_angstrom": 0.031}, "structure_from_the_learned_potential": {"cubic_cell_side_angstrom": 13.208, "positions_angstrom": {"S": [[11.698, 8.095, 4.348], [5.881, 9.934, 3.425], [5.5, 0.987, 8.991], [10.097, 0.978, 9.255], [8.116, 3.926, 10.649], [3.685, 0.534, 9.677], [9.022, 0.961, 7.507], [12.749, 10.273, 1.881], [8.451, 9.981, 0.637], [2.629, 2.254, 2.557], [13.173, 7.694, 12.485], [8.456, 3.058, 3.141], [8.216, 8.363, 1.861], [5.473, 9.8, 7.063], [3.565, 10.102, 11.541], [7.305, 6.779, 8.331], [0.314, 1.751, 7.281], [6.218, 8.286, 2.237], [0.824, 8.663, 8.895], [10.918, 8.801, 10.366], [0.06, 5.072, 8.261], [7.458, 7.675, 10.143], [11.491, 2.69, 11.772], [4.268, 3.575, 11.104], [11.361, 8.565, 12.373], [7.278, 4.605, 2.491], [1.376, 5.371, 9.792], [11.623, 11.799, 4.951], [0.451, 4.284, 1.034], [2.451, 8.045, 2.76], [8.789, 8.535, 5.98], [4.729, 5.457, 10.565], [8.703, 10.314, 6.988], [1.619, 11.8, 6.784], [0.137, 0.422, 0.858], [10.854, 10.792, 9.93], [3.008, 8.918, 1.07], [2.541, 11.856, 3.209], [9.09, 7.048, 7.371], [3.864, 1.009, 6.011], [2.791, 8.694, 8.363], [5.46, 4.044, 7.183], [7.397, 0.094, 1.508], [3.865, 0.079, 0.127], [0.653, 12.93, 10.287], [10.475, 5.39, 0.846], [6.867, 11.117, 6.499], [2.465, 4.349, 5.455], [5.045, 6.85, 5.049], [8.522, 3.498, 5.161], [11.786, 4.542, 4.197]], "Sb": [[1.521, 0.642, 5.374], [12.843, 12.669, 7.99], [2.015, 1.833, 0.142], [4.592, 3.175, 5.059], [0.104, 10.048, 4.241], [10.398, 3.44, 9.748], [4.216, 0.363, 2.532], [11.473, 3.435, 1.985], [3.796, 5.838, 6.921], [4.07, 9.078, 4.906], [12.296, 5.176, 12.36], [1.533, 11.39, 0.953]], "Te": [[8.189, 12.591, 3.705], [9.25, 0.594, 13.203], [2.315, 3.031, 9.662], [3.603, 10.911, 9.379], [7.036, 0.745, 11.078], [13.176, 6.414, 3.482], [6.032, 3.658, 0.565], [7.184, 11.273, 10.434], [10.448, 2.229, 5.959], [12.131, 12.044, 11.687], [12.935, 7.252, 7.242], [8.443, 6.042, 11.748], [6.159, 10.117, 12.74], [3.832, 5.165, 1.296], [10.808, 12.866, 2.879], [3.882, 7.007, 12.404]]}}, "structure_relaxed_by_dft": {"cubic_cell_side_angstrom": 13.208, "positions_angstrom": {"S": [[11.301, 8.46, 3.518], [5.793, 9.688, 3.679], [5.11, 0.402, 8.963], [10.304, 1.054, 9.369], [7.879, 3.888, 10.495], [3.267, 0.591, 9.818], [9.245, 1.118, 7.628], [12.999, 10.282, 1.378], [8.93, 9.404, 0.858], [2.515, 2.344, 2.711], [0.289, 7.274, 13.009], [7.431, 2.84, 4.185], [8.136, 7.901, 2.093], [5.869, 10.043, 7.367], [4.468, 10.745, 11.415], [8.135, 6.809, 7.553], [0.027, 1.638, 7.225], [6.159, 8.24, 2.203], [1.675, 8.461, 9.225], [11.921, 8.117, 10.156], [12.955, 5.673, 7.857], [7.312, 7.394, 9.342], [10.802, 2.338, 12.37], [3.78, 3.614, 10.955], [11.722, 7.905, 12.221], [7.683, 4.375, 2.728], [0.743, 5.238, 9.518], [11.629, 12.11, 4.315], [13.167, 3.962, 1.683], [2.517, 8.024, 2.762], [9.619, 9.49, 6.077], [4.456, 5.393, 10.428], [9.028, 11.078, 7.246], [1.35, 11.747, 6.581], [0.267, 0.374, 0.597], [10.977, 9.94, 9.936], [3.2, 8.845, 1.058], [2.618, 11.872, 2.995], [9.896, 7.833, 7.276], [3.649, 1.023, 5.725], [3.705, 8.389, 8.913], [4.982, 4.04, 7.349], [6.854, 12.386, 1.393], [3.923, 0.591, 0.137], [0.625, 12.265, 10.022], [10.34, 5.659, 0.809], [7.076, 11.51, 6.694], [1.921, 4.368, 5.658], [4.758, 6.763, 5.457], [8.1, 3.727, 5.876], [10.953, 5.149, 4.444]], "Sb": [[1.236, 0.605, 5.223], [12.6, 12.564, 7.901], [1.946, 2.13, 0.3], [4.116, 3.404, 5.123], [13.079, 10.166, 3.777], [10.277, 3.418, 10.199], [4.226, 0.546, 2.596], [10.739, 3.787, 2.322], [3.265, 5.808, 7.2], [3.773, 8.87, 4.823], [12.399, 5.048, 12.808], [1.755, 11.586, 0.666]], "Te": [[8.405, 11.777, 2.978], [8.786, 1.23, 0.059], [2.024, 2.811, 9.39], [4.123, 10.848, 9.13], [6.838, 0.678, 10.843], [12.779, 6.621, 4.045], [6.442, 3.476, 0.898], [8.127, 11.484, 10.696], [10.364, 2.854, 6.285], [11.995, 11.577, 11.399], [0.641, 7.958, 7.026], [8.366, 6.163, 11.164], [6.904, 9.981, 12.666], [3.99, 5.01, 1.16], [10.705, 13.078, 2.188], [4.29, 7.026, 12.585]]}}, "notes_on_the_results": {"why_null": "Values of r2scan_gap_ev and hse06_gap_ev that aren't known to be sound are left out."}, "run_times": ["the first learned potential's quench at 0.5 K/ps in LAMMPS, 4 melts to a run, 4 runs (399 to 401 atoms): 6,055 to 7,322 s each on 4 vCPUs (AMD EPYC).", "the second learned potential's quench at 0.5 K/ps in LAMMPS, 16 melts to a run: 5,535 s on 16 vCPUs (AMD EPYC).", "the second learned potential's quench of small cells in LAMMPS, 6 cells to a run: 145 s on 8 vCPUs (AMD EPYC).", "r²SCAN-D3 relaxation of the atoms in the DFT code, 6 cells to a run: 1,549 s on 16 vCPUs (Intel Xeon).", "HSE06 single point, 6 cells to a run: 169 s on 16 vCPUs (Intel Xeon).", "r²SCAN-D3 single point, 6 cells to a run: 47 s on 16 vCPUs (Intel Xeon)."]}